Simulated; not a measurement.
{"formula": "Sr3Sc2Si3O12", "space_group": "Ia-3d", "property": "Bader charges", "method": {"name": "r²SCAN, with Bader's analysis of the density", "program": "our DFT code", "known_error": "In our tests on over 100 crystals, our DFT code's and VASP's mean charges of an element differed by 0.01 e in the median, and by about 0.3 e at most, in perchlorates, where our DFT code's match a calculation with all the electrons."}, "notes": ["A Bader charge is not an oxidation state: in a salt it's usually smaller, and in an alloy it also counts how the atoms share the space.", "Our own script averages the atoms' charges, and gives any maximum of the density on a bond between two like atoms of a non-metal or metalloid to those atoms.", "The remaining notes are on the crystal's structure and ground state.", "The gap in r²SCAN is typically 20 to 30% too narrow, by our tests."], "structure": {"cell": {"a": 12.548}, "sites": [["Sr", "24c", 0.125, 0, 0.25], ["Sc", "16a", 0, 0, 0], ["Si", "24d", 0.375, 0, 0.25], ["O", "96h", 0.0437, 0.0454, 0.6569]], "relaxed_in": "r²SCAN", "starting_structure": "a guess, made by putting other elements into another crystal's structure, and relaxing or resizing it with learned potentials"}, "values": {"mean_charges_e": {"Sr": 1.62, "Sc": 2.15, "Si": 3.3, "O": -1.59}, "mean_basin_volumes_Å3": {"Sr": 15.6, "Sc": 8.4, "Si": 2.9, "O": 14.6}}, "ground_state": {"method": "r²SCAN", "program": "our DFT code", "energy_above_hull_meV_per_atom": 4, "magnetic_order": "none"}, "run_times": {"this_property": ["Our DFT code, r²SCAN single point with Bader charges (80 atoms, 4×4×4 k-mesh): 28 s on 16 vCPUs (AMD EPYC)."]}}